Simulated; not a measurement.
{"formula": "Ba6Cu3N5", "space_group": "P4_2mc", "property": "elastic stiffness", "method": {"name": "r²SCAN, from the stresses under strains of about 1% with the atoms relaxed, at 0 K", "program": "dft", "known_error": "In our tests of r²SCAN on semiconductors and insulators without moments, the bulk modulus was typically 6% from the measured one (167 crystals), and the shear modulus 4%, mostly too high (57)."}, "notes": ["The constants are the independent ones, in Voigt's notation, with x along a and y in the plane of a and b.", "The first three moduli are a polycrystal's, as Hill's means of Reuss's and Voigt's bounds, and they give the sound speeds and the Debye temperature. The hydrostatic bulk modulus is a single crystal's, in the limit of zero pressure. The minimum conductivity is Cahill's estimate of what vibrations alone would carry in the same solid fully disordered, at high temperature, and isn't the crystal's.", "An elastically stable crystal can still have unstable vibrations."], "structure": {"cell": {"a": 9.062, "c": 7.675}, "sites": [["Ba", "2a", 0, 0, -0.011], ["Ba", "2c", 0, 0.5, 0], ["Ba", "8f", 0.2647, 0.3054, 0.6828], ["Cu", "2b", 0.5, 0.5, 0.4449], ["Cu", "4d", 0.3637, 0, 0.903], ["N", "2c", 0, 0.5, 0.5876], ["N", "4d", 0.2255, 0, 0.7235], ["N", "4e", 0.2966, 0.5, 0.9562]], "relaxed_in": "r²SCAN", "starting_structure": "a guess, made by putting other elements into another crystal's structure, and relaxing or resizing it with learned potentials"}, "values": {"bulk_modulus_GPa": 54.7, "shear_modulus_GPa": 19.2, "young_modulus_GPa": 51.5, "poisson_ratio": 0.34, "elastically_stable": true, "elastic_constants_GPa": {"C11": 96.1, "C12": 37.1, "C13": 39.7, "C33": 71.2, "C44": 17.5, "C66": 14.7}, "density_g_per_cm3": 5.71, "hydrostatic_bulk_modulus_GPa": 54.2, "bulk_modulus_bounds_GPa": [54.2, 55.2], "shear_modulus_bounds_GPa": [18.6, 19.7], "universal_anisotropy_index": 0.32, "bulk_over_shear_modulus": 2.85, "young_moduli_along_x_y_z_GPa": [70.9, 70.9, 47.5], "linear_compressibilities_along_x_y_z_per_TPa": [4.97, 4.97, 8.5], "longitudinal_sound_speed_km_per_s": 3.75, "transverse_sound_speed_km_per_s": 1.83, "mean_sound_speed_km_per_s": 2.06, "debye_temperature_K": 217, "minimum_lattice_thermal_conductivity_W_per_m_K": 0.52}, "ground_state": {"method": "r²SCAN", "program": "dft", "energy_above_hull_meV_per_atom": 7, "magnetic_order": "none"}, "notes_on_the_results": {"notes": ["The remaining notes are on the crystal's structure and ground state.", "At its size, the gap in r²SCAN is typically 20 to 40% too narrow, by our tests, and can be under half the real one."]}, "run_times": {"this_property": ["r²SCAN relaxation in a fixed cell for the elastic constants, 5 runs (28 atoms, 96 k-points): from 32 s (2 steps) to 2.1 min (5 steps) on 16 vCPUs (AMD EPYC), summing to 7.2 min.", "r²SCAN single point for the elastic constants (28 atoms, 96 k-points): 20 s on 16 vCPUs (AMD EPYC).", "Together these used 2.0 vCPU-hours."]}}